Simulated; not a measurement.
{"formula": "LiAc4CuO8", "space_group": "Cmmm", "property": "effective masses", "method": {"name": "r²SCAN without spin–orbit coupling or phonons, as the bare bands' conductivity masses, averaged over each edge's carriers at 300 K", "program": "The DFT code and BoltzTraP2 26.3.1", "known_error": "We have no test on the edges of a gap that may lie between d levels, whose masses depend strongly on the functional."}, "notes": ["A carrier's mass is the harmonic mean over directions.", "The distance to the next band is the least at one k-point, among the states within 0.1 eV of the edge.", "Spin–orbit coupling on its heavy atoms can change the masses markedly.", "Values are capped at 50 mₑ. A heavier mass is only rough, and the interpolation's noise can make it far too light.", "Coordinates of k are in the reciprocal axes of the conventional cell.", "The remaining notes are on the crystal's structure and ground state.", "In our tests on oxides and fluorides of Cu or Ag that is beyond divalent, the gap in r²SCAN was typically 45 to 65% narrower than HSE06's, which may itself be too wide."], "caution": "Some of these results are doubtful; see the notes after them.", "structure": {"cell": {"a": 5.838, "b": 13.05, "c": 5.84}, "sites": [["Li", "2a", 0, 0, 0], ["Cu", "2c", 0.5, 0, 0.5], ["Ac", "4i", 0, 0.3536, 0], ["Ac", "4j", 0, 0.1473, 0.5], ["O", "8m", 0.25, 0.25, 0.2485], ["O", "8o", 0.2707, 0, 0.2711]], "relaxed_in": "r²SCAN", "starting_structure": "a guess, made by putting other elements into another crystal's structure, and relaxing or resizing it with learned potentials"}, "values": {"electron_mass_mₑ": 1.4, "electron_masses_by_direction_mₑ": {"along a": 0.93, "along c": 0.93, "along b": "over 50"}, "electron_density_of_states_mass_mₑ": 3.1, "effective_density_of_conduction_states_at_300_K_per_cm3": 1.3e+20, "conduction_bottom_at": "near k = (0.51, 0.01, 0.5)", "distance_to_the_next_conduction_band_eV": 4.23, "hole_mass_mₑ": 1.9, "hole_masses_by_direction_mₑ": {"along a": 1.5, "along c": 1.9, "along b": 2.8}, "hole_density_of_states_mass_mₑ": 4.0, "effective_density_of_valence_states_at_300_K_per_cm3": 2e+20, "valence_top_at": "near k = (0, 0, 0.44)", "distance_to_the_next_valence_band_eV": 0.04}, "ground_state": {"method": "r²SCAN", "program": "dft", "energy_above_hull_meV_per_atom": 14, "magnetic_order": "none"}, "notes_on_the_results": {"notes": ["Electrons, whose edge lies at a point near k = (0.51, 0.01, 0.5): 0.93 mₑ along a, 0.93 along c and 150 along b, with a harmonic mean of 1.39. Their density-of-states mass, with all bands and valleys, is 3.06 mₑ. At the edge's own wavevector, the next band lies 4.62 eV higher. Among the states within 0.1 eV of the edge, that vertical distance falls to about 4.23 eV.", "HSE06 puts the conduction bottom at zone-boundary point k = (0.5, 0.5, 0.5), so the electrons' masses may differ from these.", "The gap of these bands, 0.53 eV, is well under HSE06's with spin–orbit coupling, 1.57, but HSE06 can overstate the gaps of such compounds, so either may be the nearer."]}, "run_times": {"this_property": ["r²SCAN single point with band energies, 5 runs (14 atoms, 120 k-points): from 10 s (bands at 60 k-points) to 26 s (bands at 292 k-points) on 16 vCPUs (AMD EPYC), summing to 93 s.", "r²SCAN single point with band energies (14 atoms, 120 k-points, bands at 2 k-points): 36 s on 4 vCPUs (Intel Xeon).", "BoltzTraP2, band interpolation and Boltzmann transport (14 atoms, 6 bands, 566 irreducible k-points): 8 s on 4 vCPUs (AMD EPYC).", "Together these used 28 vCPU-minutes."]}}